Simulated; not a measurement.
{"series": "Paramagnetic pairs with W on a site of In in crystalline InGaZnO₄, with Ga and Zn ordered in rows, at the charge 0", "what_changes": "its partner (a small v is a vacancy)", "about": "These values are gathered from the members' own records, and the series may have further members that aren't given here. A pair of members is compared in the methods that have both. The methods disagree on it if two put it in opposite orders, each by more than any stated margin, and it's otherwise too close to tell if one is within that margin. Signs are counted likewise. A percentage is null where the mean size is within the margin. Agreement between methods doesn't show that they're right.", "quantities": [{"quantity": "the principal hyperfine coupling of ⁶⁹Ga, for the shell and along the axis where it's largest in HSE06, in MHz", "methods_and_checks": ["These are calculated by DFT in VASP, in HSE06, a dielectric-dependent PBE0, r²SCAN and PBEsol, all at HSE06's static structure, with no spin–orbit coupling. Even in the hybrids, a small isotropic part can be off by tens of per cent or more for that reason, as each record's tests on radicals show. Each cell has one k-point. For the same spin density a coupling goes as 1/S. Against measured couplings, HSE06's median error in size was 7% for nuclei other than transition-metal guests' own, which passed our check, and 39% for those, which missed it: d³ and d⁵ ions were too small, and the d⁷ and d⁸ ions of Co, Ni and Cu too large."], "members": [{"member": "Li_Zn, S = 1", "note": "on site 1 of In's 2 kinds (6 O at a mean 2.19 Å in the crystal); its one k-point may be rough; the PAW file's error in its metal's a is large. In PBEsol this coupling differs between the one k-point and a mesh by 68% of the larger.", "HSE06": 15.6, "DD-PBE0": 15.7, "r²SCAN": 15.4, "PBEsol": 8.67}, {"member": "Zn_Ga, S = 1", "note": "on site 1 of In's 2 kinds (6 O at a mean 2.19 Å in the crystal); its one k-point may be rough; the PAW file's error in its metal's a is large. In PBEsol this coupling differs between the one k-point and a mesh by 79% of the larger.", "HSE06": 13.5, "DD-PBE0": 13.6, "r²SCAN": 12.2, "PBEsol": 4.57}, {"member": "v_Zn, S = 1/2", "note": "on site 1 of In's 2 kinds (6 O at a mean 2.19 Å in the crystal); its one k-point may be rough; the PAW file's error in its metal's a is large. In PBEsol this coupling differs between the one k-point and a mesh by 11% of the larger.", "HSE06": 170.0, "DD-PBE0": 170.0, "r²SCAN": 207.0, "PBEsol": 209.0}], "agreement": {"margin": 1.0, "all methods": {"on_each_member's_sign": {"agree": 3, "disagree": 0}, "on_each_pair's_order": {"agree": 3, "disagree": 0}}, "DD-PBE0 against HSE06": {"on_each_member's_sign": {"agree": 3, "disagree": 0}, "on_each_pair's_order": {"agree": 3, "disagree": 0}, "mean_difference": 0.0667, "mean_absolute_difference_as_percent_of_the_mean_size": 0.1, "mean_absolute_difference_in_changes_between_members_as_percent_of_their_mean_size": 0.1}, "r²SCAN against HSE06": {"on_each_member's_sign": {"agree": 3, "disagree": 0}, "on_each_pair's_order": {"agree": 3, "disagree": 0}, "mean_difference": 11.8, "mean_absolute_difference_as_percent_of_the_mean_size": 19.3, "mean_absolute_difference_in_changes_between_members_as_percent_of_their_mean_size": 24.5}, "PBEsol against HSE06": {"on_each_member's_sign": {"agree": 3, "disagree": 0}, "on_each_pair's_order": {"agree": 3, "disagree": 0}, "mean_difference": 7.71, "mean_absolute_difference_as_percent_of_the_mean_size": 27.6, "mean_absolute_difference_in_changes_between_members_as_percent_of_their_mean_size": 30.6}}}, {"quantity": "the principal hyperfine coupling of ¹¹⁵In, for the shell and along the axis where it's largest in HSE06, in MHz", "methods_and_checks": ["These are calculated by DFT in VASP, in HSE06, a dielectric-dependent PBE0, r²SCAN and PBEsol, all at HSE06's static structure, with no spin–orbit coupling. Even in the hybrids, a small isotropic part can be off by tens of per cent or more for that reason, as each record's tests on radicals show. Each cell has one k-point. For the same spin density a coupling goes as 1/S. Against measured couplings, HSE06's median error in size was 7% for nuclei other than transition-metal guests' own, which passed our check, and 39% for those, which missed it: d³ and d⁵ ions were too small, and the d⁷ and d⁸ ions of Co, Ni and Cu too large."], "members": [{"member": "Li_Zn, S = 1", "note": "on site 1 of In's 2 kinds (6 O at a mean 2.19 Å in the crystal); its one k-point may be rough; the PAW file's error in its metal's a is large. In PBEsol this coupling differs between the one k-point and a mesh by 25% of the larger.", "HSE06": 298.0, "DD-PBE0": 296.0, "r²SCAN": 389.0, "PBEsol": 503.0}, {"member": "Zn_Ga, S = 1", "note": "on site 1 of In's 2 kinds (6 O at a mean 2.19 Å in the crystal); its one k-point may be rough; the PAW file's error in its metal's a is large. In PBEsol this coupling differs between the one k-point and a mesh by 18% of the larger.", "HSE06": 278.0, "DD-PBE0": 277.0, "r²SCAN": 359.0, "PBEsol": 468.0}, {"member": "v_Zn, S = 1/2", "note": "on site 1 of In's 2 kinds (6 O at a mean 2.19 Å in the crystal); its one k-point may be rough; the PAW file's error in its metal's a is large. In PBEsol this coupling differs between the one k-point and a mesh by 11% of the larger.", "HSE06": 420.0, "DD-PBE0": 415.0, "r²SCAN": 548.0, "PBEsol": 756.0}], "agreement": {"margin": 1.0, "all methods": {"on_each_member's_sign": {"agree": 3, "disagree": 0}, "on_each_pair's_order": {"agree": 3, "disagree": 0}}, "DD-PBE0 against HSE06": {"on_each_member's_sign": {"agree": 3, "disagree": 0}, "on_each_pair's_order": {"agree": 3, "disagree": 0}, "mean_difference": -2.67, "mean_absolute_difference_as_percent_of_the_mean_size": 0.8, "mean_absolute_difference_in_changes_between_members_as_percent_of_their_mean_size": 2.8}, "r²SCAN against HSE06": {"on_each_member's_sign": {"agree": 3, "disagree": 0}, "on_each_pair's_order": {"agree": 3, "disagree": 0}, "mean_difference": 100.0, "mean_absolute_difference_as_percent_of_the_mean_size": 30.1, "mean_absolute_difference_in_changes_between_members_as_percent_of_their_mean_size": 33.1}, "PBEsol against HSE06": {"on_each_member's_sign": {"agree": 3, "disagree": 0}, "on_each_pair's_order": {"agree": 3, "disagree": 0}, "mean_difference": 244.0, "mean_absolute_difference_as_percent_of_the_mean_size": 73.4, "mean_absolute_difference_in_changes_between_members_as_percent_of_their_mean_size": 102.8}}}, {"quantity": "the principal hyperfine coupling of ¹⁷O, for the shell and along the axis where it's largest in HSE06, in MHz", "methods_and_checks": ["These are calculated by DFT in VASP, in HSE06, a dielectric-dependent PBE0, r²SCAN and PBEsol, all at HSE06's static structure, with no spin–orbit coupling. Even in the hybrids, a small isotropic part can be off by tens of per cent or more for that reason, as each record's tests on radicals show. Each cell has one k-point. For the same spin density a coupling goes as 1/S. Against measured couplings, HSE06's median error in size was 7% for nuclei other than transition-metal guests' own, which passed our check, and 39% for those, which missed it: d³ and d⁵ ions were too small, and the d⁷ and d⁸ ions of Co, Ni and Cu too large."], "members": [{"member": "Li_Zn, S = 1", "note": "on site 1 of In's 2 kinds (6 O at a mean 2.19 Å in the crystal); its one k-point may be rough; the PAW file's error in its metal's a is large", "HSE06": -9.7, "DD-PBE0": -9.71, "r²SCAN": -13.2, "PBEsol": -12.2}, {"member": "Zn_Ga, S = 1", "note": "on site 1 of In's 2 kinds (6 O at a mean 2.19 Å in the crystal); its one k-point may be rough; the PAW file's error in its metal's a is large", "HSE06": -6.8, "DD-PBE0": -6.83, "r²SCAN": -10.6, "PBEsol": -11.4}, {"member": "v_Zn, S = 1/2", "note": "on site 1 of In's 2 kinds (6 O at a mean 2.19 Å in the crystal); its one k-point may be rough; the PAW file's error in its metal's a is large. In PBEsol this coupling differs between the one k-point and a mesh by 35% of the larger.", "HSE06": -19.9, "DD-PBE0": -20.1, "r²SCAN": -20.7, "PBEsol": -19.4}], "agreement": {"margin": 1.0, "all methods": {"on_each_member's_sign": {"agree": 3, "disagree": 0}, "on_each_pair's_order": {"agree": 2, "disagree": 0, "too_close_to_tell": 1}}, "DD-PBE0 against HSE06": {"on_each_member's_sign": {"agree": 3, "disagree": 0}, "on_each_pair's_order": {"agree": 3, "disagree": 0}, "mean_difference": -0.08, "mean_absolute_difference_as_percent_of_the_mean_size": 0.7, "mean_absolute_difference_in_changes_between_members_as_percent_of_their_mean_size": 1.5}, "r²SCAN against HSE06": {"on_each_member's_sign": {"agree": 3, "disagree": 0}, "on_each_pair's_order": {"agree": 3, "disagree": 0}, "mean_difference": -2.7, "mean_absolute_difference_as_percent_of_the_mean_size": 22.3, "mean_absolute_difference_in_changes_between_members_as_percent_of_their_mean_size": 22.9}, "PBEsol against HSE06": {"on_each_member's_sign": {"agree": 3, "disagree": 0}, "on_each_pair's_order": {"agree": 2, "disagree": 0, "too_close_to_tell": 1}, "mean_difference": -2.2, "mean_absolute_difference_as_percent_of_the_mean_size": 20.9, "mean_absolute_difference_in_changes_between_members_as_percent_of_their_mean_size": 38.9}}}, {"quantity": "the principal hyperfine coupling of ⁶⁷Zn, for the shell and along the axis where it's largest in HSE06, in MHz", "methods_and_checks": ["These are calculated by DFT in VASP, in HSE06, a dielectric-dependent PBE0, r²SCAN and PBEsol, all at HSE06's static structure, with no spin–orbit coupling. Even in the hybrids, a small isotropic part can be off by tens of per cent or more for that reason, as each record's tests on radicals show. Each cell has one k-point. For the same spin density a coupling goes as 1/S. Against measured couplings, HSE06's median error in size was 7% for nuclei other than transition-metal guests' own, which passed our check, and 39% for those, which missed it: d³ and d⁵ ions were too small, and the d⁷ and d⁸ ions of Co, Ni and Cu too large."], "members": [{"member": "Li_Zn, S = 1", "note": "on site 1 of In's 2 kinds (6 O at a mean 2.19 Å in the crystal); its one k-point may be rough; the PAW file's error in its metal's a is large. In PBEsol this coupling differs between the one k-point and a mesh by 20% of the larger.", "HSE06": 3.44, "DD-PBE0": 3.45, "r²SCAN": 4.0, "PBEsol": 5.22}, {"member": "Zn_Ga, S = 1", "note": "on site 1 of In's 2 kinds (6 O at a mean 2.19 Å in the crystal); its one k-point may be rough; the PAW file's error in its metal's a is large", "HSE06": 3.03, "DD-PBE0": 3.04, "r²SCAN": 3.36, "PBEsol": 3.24}, {"member": "v_Zn, S = 1/2", "note": "on site 1 of In's 2 kinds (6 O at a mean 2.19 Å in the crystal); its one k-point may be rough; the PAW file's error in its metal's a is large. In PBEsol this coupling differs between the one k-point and a mesh by 49% of the larger.", "HSE06": 23.4, "DD-PBE0": 23.4, "r²SCAN": 29.8, "PBEsol": 38.3}], "agreement": {"margin": 1.0, "all methods": {"on_each_member's_sign": {"agree": 3, "disagree": 0}, "on_each_pair's_order": {"agree": 2, "disagree": 0, "too_close_to_tell": 1}}, "DD-PBE0 against HSE06": {"on_each_member's_sign": {"agree": 3, "disagree": 0}, "on_each_pair's_order": {"agree": 2, "disagree": 0, "too_close_to_tell": 1}, "mean_difference": 0.00667, "mean_absolute_difference_as_percent_of_the_mean_size": 0.1, "mean_absolute_difference_in_changes_between_members_as_percent_of_their_mean_size": 0.0}, "r²SCAN against HSE06": {"on_each_member's_sign": {"agree": 3, "disagree": 0}, "on_each_pair's_order": {"agree": 2, "disagree": 0, "too_close_to_tell": 1}, "mean_difference": 2.43, "mean_absolute_difference_as_percent_of_the_mean_size": 24.4, "mean_absolute_difference_in_changes_between_members_as_percent_of_their_mean_size": 29.8}, "PBEsol against HSE06": {"on_each_member's_sign": {"agree": 3, "disagree": 0}, "on_each_pair's_order": {"agree": 2, "disagree": 0, "too_close_to_tell": 1}, "mean_difference": 5.63, "mean_absolute_difference_as_percent_of_the_mean_size": 56.5, "mean_absolute_difference_in_changes_between_members_as_percent_of_their_mean_size": 72.1}}}]}